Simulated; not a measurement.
{"series": "Adsorption of CO on monoclinic ZrO₂(-111)", "what_changes": "how the surface is ended", "about": "These values are gathered from the members' own records, and the series may have further members that aren't given here. A pair of members is compared in the methods that have both. The methods disagree on it if two put it in opposite orders, each by more than any stated margin, and it's otherwise too close to tell if one is within that margin. Signs are counted likewise. A percentage is null where the mean size is within the margin. Agreement between methods doesn't show that they're right.", "quantities": [{"quantity": "adsorption energy, in eV", "methods_and_checks": ["Plane-wave PAW DFT, with one adsorbate in a periodic slab's cell. A learned potential proposed the poses, r²SCAN+rVV10 relaxed the best, and the other functionals took its lowest structure, which they relaxed again on metals and left as it was elsewhere, so another form may be lower in them. Each value is for the lowest structure found in which the adsorbate stays whole, counted from the clean slab and the free adsorbate, and is negative for binding. A member that reacted in every start, or in effect in its lowest structure, is missing. Reactions weren't searched for and no barrier was calculated, so a member with no remark on a lower product may be only metastable too. Members can also differ in their cell, as each one's coverage shows, and unlike surfaces in their slab's thickness and in how fully they're ended."], "members": [{"member": "bare monoclinic ZrO₂(-111)", "note": "0.8 per nm²; C bonded to the surface's Zr at 2.56 Å", "r²SCAN+rVV10": -0.56, "rev-vdW-DF2": -0.5, "RPBE-D3": -0.39, "HSE06-D3": -0.54, "ωB97M-V": -0.51}, {"member": "fluorinated monoclinic ZrO₂(-111), with 18.0 F per nm²", "note": "0.8 per nm²; C bonded to the surface's Zr at 2.70 Å; counted from a metastable form of the clean slab; its class is unchecked against measurements", "r²SCAN+rVV10": -0.39, "rev-vdW-DF2": -0.29, "RPBE-D3": -0.11, "HSE06-D3": -0.37, "ωB97M-V": -0.37}, {"member": "hydroxylated monoclinic ZrO₂(-111), with 4.5 bridging OH per nm²", "note": "0.8 per nm²; C bonded to the surface's Zr at 2.60 Å; its class is unchecked against measurements", "r²SCAN+rVV10": -0.51, "rev-vdW-DF2": -0.44, "RPBE-D3": -0.34, "HSE06-D3": -0.49, "ωB97M-V": -0.47}, {"member": "hydroxylated monoclinic ZrO₂(-111), with 2.3 terminal OH, 2.3 bridging OH and 2.3 H₂O per nm²", "note": "0.8 per nm²; C bonded to the surface's Zr at 2.58 Å; its class is unchecked against measurements", "r²SCAN+rVV10": -0.49, "rev-vdW-DF2": -0.41, "RPBE-D3": -0.31, "HSE06-D3": -0.46, "ωB97M-V": -0.42}], "agreement": {"margin": 0.05, "all methods": {"on_each_member's_sign": {"agree": 4, "disagree": 0}, "on_each_pair's_order": {"agree": 3, "disagree": 0, "too_close_to_tell": 3}}, "rev-vdW-DF2 against r²SCAN+rVV10": {"on_each_member's_sign": {"agree": 4, "disagree": 0}, "on_each_pair's_order": {"agree": 4, "disagree": 0, "too_close_to_tell": 2}, "mean_difference": 0.0775, "mean_absolute_difference_as_percent_of_the_mean_size": 15.9, "mean_absolute_difference_in_changes_between_members_as_percent_of_their_mean_size": 24.5}, "RPBE-D3 against r²SCAN+rVV10": {"on_each_member's_sign": {"agree": 4, "disagree": 0}, "on_each_pair's_order": {"agree": 4, "disagree": 0, "too_close_to_tell": 2}, "mean_difference": 0.2, "mean_absolute_difference_as_percent_of_the_mean_size": 41.0, "mean_absolute_difference_in_changes_between_members_as_percent_of_their_mean_size": 64.2}, "HSE06-D3 against r²SCAN+rVV10": {"on_each_member's_sign": {"agree": 4, "disagree": 0}, "on_each_pair's_order": {"agree": 4, "disagree": 0, "too_close_to_tell": 2}, "mean_difference": 0.0225, "mean_absolute_difference_as_percent_of_the_mean_size": 4.6, "mean_absolute_difference_in_changes_between_members_as_percent_of_their_mean_size": 5.7}, "ωB97M-V against r²SCAN+rVV10": {"on_each_member's_sign": {"agree": 4, "disagree": 0}, "on_each_pair's_order": {"agree": 3, "disagree": 0, "too_close_to_tell": 3}, "mean_difference": 0.045, "mean_absolute_difference_as_percent_of_the_mean_size": 9.2, "mean_absolute_difference_in_changes_between_members_as_percent_of_their_mean_size": 30.2}}}]}